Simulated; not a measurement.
{"material": "amorphous La₅₆Si₂₄Al₂₀ oxide", "family": "silicate, aluminate and oxynitride glasses", "design": {"Al": 20, "Mg": 0, "Sr": 0, "La": 56, "Y": 0, "Sc": 0, "Ta": 0, "Ti": 0, "nitrogen": 0}, "nominal_atomic_percent": {"La": 21.37, "Si": 9.16, "Al": 7.63, "O": 61.83}, "method": "One small cell of this glass, which a learned potential quenched from the melt. r²SCAN in the DFT code relaxed the atoms without spin, in a cell whose volume the potential had set, and HSE06 was run on the result. A gap lies between a cell's highest filled and lowest empty levels at Γ, so tail and defect states count. The formation energy is from the elements' crystals and O₂ and N₂ molecules, with no correction. The quench is many orders of magnitude faster than any real melt's, and the glass has no hydrogen or pores, so a deposited film may be denser or lighter. This composition may crystallise or unmix when it is really melted.", "check_against_measurements": "None of these values has been checked against measurements.", "atoms_in_the_cell": {"Al": 6, "La": 18, "O": 50, "Si": 7}, "shows_crystalline_order": false, "formation_energy_ev_per_atom": -3.449, "r2scan_gap_ev": 4.437, "hse06_gap_ev": 5.519, "relaxation": {"converged": true, "steps": 8, "energy_change_ev": -0.142, "largest_force_left_ev_per_angstrom": 0.021}, "structure_from_the_learned_potential": {"cubic_cell_side_angstrom": 10.693, "positions_angstrom": {"Al": [[6.576, 6.334, 10.423], [5.476, 7.969, 2.159], [5.079, 7.731, 7.909], [0.792, 8.248, 0.077], [8.536, 7.835, 1.743], [3.676, 9.491, 10.65]], "La": [[10.3, 2.018, 4.449], [9.741, 5.359, 10.687], [0.812, 1.275, 9.663], [1.352, 4.411, 7.513], [8.423, 9.43, 9.404], [4.899, 4.117, 7.836], [4.886, 0.243, 8.024], [3.723, 2.761, 4.213], [4.013, 2.367, 0.594], [3.8, 6.511, 4.923], [7.516, 8.889, 5.394], [6.849, 4.335, 2.281], [2.646, 9.716, 3.182], [6.451, 0.213, 2.461], [1.626, 8.459, 7.699], [10.686, 6.387, 3.527], [3.132, 5.963, 0.295], [8.698, 3.197, 7.803]], "O": [[2.328, 8.696, 0.838], [0.564, 0.239, 7.295], [6.052, 2.358, 9.086], [0.206, 9.529, 9.717], [3.394, 4.217, 9.647], [7.832, 7.556, 0.002], [7.437, 4.813, 10.585], [6.981, 4.536, 6.796], [3.999, 8.721, 9.111], [4.343, 3.99, 2.183], [10.453, 3.401, 6.27], [3.535, 7.245, 7.057], [9.348, 5.664, 8.19], [5.459, 6.511, 1.147], [3.349, 4.405, 6.045], [9.148, 8.252, 7.295], [4.539, 8.211, 3.609], [0.386, 6.598, 6.429], [4.873, 9.327, 1.219], [1.878, 1.227, 5.078], [1.886, 7.513, 3.92], [1.142, 5.089, 1.435], [1.305, 6.921, 9.655], [8.582, 1.428, 9.58], [8.024, 1.776, 6.023], [4.053, 0.953, 2.675], [10.322, 7.504, 1.132], [6.242, 0.037, 4.984], [3.007, 10.227, 6.727], [6.493, 0.016, 10.084], [6.248, 9.135, 7.623], [9.531, 8.468, 3.547], [8.532, 6.319, 5.633], [6.436, 2.371, 3.871], [10.006, 3.338, 2.239], [7.06, 8.406, 2.718], [0.443, 10.563, 2.829], [3.245, 0.434, 10.116], [6.246, 5.355, 4.346], [1.632, 2.471, 1.005], [0.034, 3.442, 9.229], [2.435, 2.019, 7.675], [8.686, 0.244, 3.709], [8.605, 6.066, 2.28], [6.724, 2.094, 0.953], [5.302, 2.083, 6.283], [1.513, 3.525, 3.539], [8.876, 9.729, 1.373], [5.559, 6.392, 8.999], [6.055, 6.993, 6.269]], "Si": [[6.951, 5.727, 5.731], [0.925, 3.548, 2.012], [6.567, 1.625, 5.326], [7.043, 1.554, 10.134], [1.956, 0.812, 6.658], [9.533, 6.699, 6.967], [9.645, 9.957, 2.817]]}}, "structure_relaxed_by_dft": {"cubic_cell_side_angstrom": 10.693, "positions_angstrom": {"Al": [[6.567, 6.351, 10.4], [5.507, 7.988, 2.155], [5.101, 7.741, 7.884], [0.81, 8.212, 0.041], [8.576, 7.829, 1.749], [3.7, 9.479, 10.621]], "La": [[10.294, 1.955, 4.493], [9.732, 5.407, 10.637], [0.789, 1.282, 9.7], [1.309, 4.453, 7.524], [8.411, 9.428, 9.368], [4.886, 4.116, 7.881], [4.894, 0.246, 8.014], [3.698, 2.767, 4.247], [3.992, 2.337, 0.628], [3.833, 6.495, 4.898], [7.518, 8.898, 5.342], [6.87, 4.341, 2.266], [2.709, 9.649, 3.066], [6.481, 0.24, 2.451], [1.614, 8.504, 7.696], [0.01, 6.314, 3.544], [3.107, 5.876, 0.464], [8.681, 3.216, 7.797]], "O": [[2.352, 8.656, 0.79], [0.516, 0.309, 7.32], [6.041, 2.333, 9.08], [0.221, 9.486, 9.677], [3.426, 4.22, 9.751], [7.846, 7.57, 10.666], [7.415, 4.82, 10.569], [6.961, 4.532, 6.795], [4.062, 8.76, 9.079], [4.277, 4.053, 2.152], [10.406, 3.467, 6.258], [3.545, 7.351, 6.993], [9.395, 5.69, 8.136], [5.478, 6.533, 1.149], [3.366, 4.439, 6.111], [9.167, 8.269, 7.238], [4.585, 8.23, 3.618], [0.389, 6.636, 6.341], [4.846, 9.357, 1.253], [1.871, 1.326, 5.165], [1.948, 7.413, 3.751], [1.018, 5.018, 1.451], [1.315, 6.867, 9.633], [8.568, 1.439, 9.587], [8.019, 1.739, 6.054], [4.069, 1.002, 2.683], [10.349, 7.484, 1.105], [6.224, 0.046, 4.981], [2.965, 10.312, 6.799], [6.494, 10.692, 10.104], [6.305, 9.142, 7.624], [9.561, 8.4, 3.508], [8.524, 6.314, 5.608], [6.503, 2.379, 3.868], [9.958, 3.208, 2.341], [7.093, 8.427, 2.7], [0.465, 10.543, 2.906], [3.216, 0.414, 10.117], [6.256, 5.375, 4.329], [1.577, 2.43, 1.042], [0.008, 3.449, 9.22], [2.384, 2.079, 7.763], [8.696, 0.137, 3.779], [8.607, 6.032, 2.222], [6.697, 2.113, 0.938], [5.295, 2.107, 6.248], [1.493, 3.537, 3.558], [8.937, 9.73, 1.386], [5.551, 6.396, 8.977], [6.053, 6.988, 6.274]], "Si": [[6.946, 5.73, 5.735], [0.853, 3.484, 2.056], [6.575, 1.631, 5.324], [7.029, 1.54, 10.133], [1.915, 0.888, 6.728], [9.549, 6.719, 6.909], [9.679, 9.916, 2.845]]}}, "run_times": ["a learned potential's quench at 7 K/ps in LAMMPS, 4 melts to a run, 4 runs (398 to 401 atoms): 2,272 to 3,198 s each on 4 vCPUs (AMD EPYC).", "a learned potential's quench of 6 small cells in LAMMPS (81 atoms): 152 s on 4 vCPUs (AMD EPYC).", "r²SCAN relaxation, 6 runs (76 to 84 atoms): 49 to 110 s each on 16 vCPUs (AMD EPYC, Intel Xeon).", "r²SCAN single point, 6 runs (76 to 84 atoms): 10 to 46 s each on 16 vCPUs (Intel Xeon).", "HSE06 single point, 6 runs (76 to 84 atoms): 23 to 57 s each on 16 vCPUs (Intel Xeon)."]}